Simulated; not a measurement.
{"material": "R-3c Al₂O₃(01-12) on I4₁/a SrMoO₄(101)", "family": "junctions of semiconductors and insulators", "design": {"substrate": "SrMoO4", "film": "Al2O3", "fit": 1}, "method": "One abrupt interface between two stoichiometric slabs in vacuum, at 0 K, with the film strained to the substrate. Each crystal was relaxed beforehand in r²SCAN+rVV10 in VASP. The learned potential PET-MAD ranked its faces and endings, and with D3 chose the arrangement, and but for a ferromagnet set the film's thinning and inner displacements and each slab's far face, which DFT holds as they are. r²SCAN+rVV10 in our DFT code (PAW, 480 eV, dipole correction) relaxed up to 6 Å on each side of the interface, and the same atoms of each slab alone, for up to three pairs of endings. The values are those of the pair with the highest work of separation less what its two cuts cost in the potential. Band edges are those of the unstrained bulk crystals in HSE06, plus any spin–orbit shift from r²SCAN in VASP, lined up by the atoms' potentials in each slab's middle, and followed to the interface along any field there.", "check_against_measurements": {"summary": "The valence offsets were compared with published measurements on 103 pairs, whatever face was measured, and the conduction offsets on 40, many of them derived from measured gaps. They were 0.91 and 0.93 eV off (root mean square). Half of the valence offsets were within 0.38 eV, but 19 missed by over 1 eV, and the worst by 3.9 eV. Sorted afterwards, those with a face that is said to be made neutral by a partly filled plane, or with a warning of a field, did no better than predicting no change, and those with a gap of over 6 eV were about 1.2 eV off. The work and the dipole are unchecked. About a fifth of the library was added after this comparison: most of its magnets, ordered alloys and semimetals, every crystal of over 24 atoms, and those with Pr, Nd or a noble gas.", "properties": {"valence offset": {"bar": "missed, with a mean error in a change of 0.92 eV, against a bar of 0.35 and 1.76 for predicting no change", "least_change_taken_as_resolved": "0.95 eV"}, "conduction offset": {"bar": "missed, with a mean error in a change of 0.70 eV, against a bar of 0.35 and 1.42 for predicting no change", "least_change_taken_as_resolved": "0.95 eV"}}}, "known_limit": "Our DFT code often warns that a k-mesh, which is shifted off Γ, lacks the crystal's symmetry. For 107 bulk crystals with that warning, the HSE06 gaps were within 0.1 eV of VASP's. Its effect on the slabs is untested.", "warnings": ["Nothing tests whether the two crystals would react, or whether this interface could be grown. Other faces, endings or oxygen contents can give very different values."], "caution": "Some of these results are doubtful; see the notes after them.", "substrate": {"formula": "SrMoO4", "space_group": "I4_1/a", "lattice_lengths_A": [5.392, 5.392, 11.893], "face": "(101)", "cells_in_the_ending": 1, "outer_planes_before_relaxing": "SrO, O at 0.5 Å, O at 0.9 Å, MoO at 1.4 Å", "hse06_gap_eV": 5.18, "spin_orbit_coupling_included": true, "bare_ionisation_energy_eV": 6.68, "bare_electron_affinity_eV": 1.5}, "film": {"formula": "Al2O3", "space_group": "R-3c", "lattice_lengths_A": [4.749, 4.749, 12.952], "face": "(01-12)", "cells_in_the_ending": 1, "outer_planes_before_relaxing": "O₂, Al₂ at 0.4 Å, O₂ at 1.1 Å, Al₂ at 1.8 Å", "hse06_gap_eV": 8.2, "spin_orbit_coupling_included": false, "bare_ionisation_energy_eV": 8.25, "bare_electron_affinity_eV": 0.06}, "fit": "3 cells of Al₂O₃(01-12) on 2 of SrMoO₄(101), with [2-201] along [11-1], in 70.4 Å² and 246 atoms; the film is strained by +1.4% and −4.7% in the plane and +1.5% along its normal", "values": {"valence_offset_eV": 0.9, "conduction_offset_eV": 3.92, "work_of_separation_J_per_m2": 1.02, "shortest_distance_across_A": 1.92, "interface_dipole_eV": 2.48, "alignment": "staggered (type II), with the lower conduction edge in SrMoO₄ and the higher valence edge in Al₂O₃"}, "standard_errors": {}, "definitions": {"valence_offset_eV": "The film's valence edge less the substrate's.", "conduction_offset_eV": "The film's conduction edge less the substrate's.", "work_of_separation_J_per_m2": "The energy to part the interface into two relaxed slabs, with the film still strained.", "shortest_distance_across_A": "The shortest distance between an atom of the substrate and one of the film.", "interface_dipole_eV": "How far joining raises the film's levels against the substrate's, from where a common vacuum level puts them."}, "search": ["the learned potential PET-MAD, with D3's dispersion, relaxed 32 placings, and has a work of separation of 1.12 J/m² for this one", "SrMoO₄ ends, before relaxing and in one cell of its face, in SrO, O at 0.5 Å, O at 0.9 Å, MoO at 1.4 Å", "Al₂O₃ ends, before relaxing and in one cell of its face, in O₂, Al₂ at 0.4 Å, O₂ at 1.1 Å, Al₂ at 1.8 Å"], "other_endings": [], "bonding": "shortest distance across 1.92 Å (Al–O, the film's atom first); contacts within 1.17 times their covalent radii and 0.7 Å of both atoms' shortest: Al–O 4.3 per nm² at 1.92–1.93 Å, O–Sr 5.7 per nm² at 2.40–2.70 Å, Al–Sr 1.4 per nm² at 2.93 Å", "structure": {"cell_A": [[-2.696, 6.529, 0.0], [-8.088, -6.529, 0.0], [0.0, 0.0, 50.4]], "symbols": "Sr O O O Mo O O Mo O O O Sr Sr O O O Mo O O Mo O O O Sr Sr O O O Mo O O Mo O O O Sr Sr O O O Mo O O Mo O O O Sr Sr O O O Mo O O Mo O O O Sr Sr O O O Mo O O Mo O O O Sr Sr O O O Mo O O Mo O O O Sr Sr O O O Mo O O Mo O O O Sr O O Al Al O O Al Al O O O O Al Al O O Al Al O O O O Al Al O O Al Al O O O O Al Al O O Al Al O O O O Al Al O O Al Al O O O O Al Al O O Al Al O O O O Al Al O O Al Al O O O O Al Al O O Al Al O O O O Al Al O O Al Al O O O O Al Al O O Al Al O O O O Al Al O O Al Al O O O O Al Al O O Al Al O O O O Al Al O O Al Al O O O O Al Al O O Al Al O O O O Al Al O O Al Al O O", "substrate_atoms": 96, "positions_from_the_learned_potential_A": [[-2.64, 1.5, 7.28], [-6.44, -0.4, 6.97], [-2.08, 3.85, 7.35], [-7.42, -3.73, 7.89], [-2.69, 5.31, 8.12], [-9.39, -0.14, 8.44], [-1.27, 1.33, 9.26], [-8.08, -3.98, 9.49], [-6.2, -1.6, 9.66], [-8.85, -2.56, 10.23], [-4.06, 1.98, 10.53], [-8.09, -0.19, 10.69], [-2.7, 3.67, 11.91], [-1.27, 1.54, 12.04], [-10.02, -0.45, 12.38], [-7.33, -1.38, 12.8], [-8.09, -5.57, 13.14], [-4.12, 2.17, 13.43], [-9.36, -2.95, 14.08], [-8.09, -1.74, 14.37], [-0.76, 0.6, 14.7], [-8.85, -0.33, 15.12], [-6.82, -2.32, 15.46], [-2.7, 2.08, 15.59], [-2.7, 5.9, 16.82], [-9.36, -2.76, 16.95], [-4.63, 1.77, 17.29], [-1.93, 0.85, 17.71], [-8.09, -3.34, 18.05], [-6.82, -2.13, 18.34], [-9.36, -0.73, 18.99], [-2.7, 0.48, 19.28], [-8.85, -3.71, 19.61], [-3.46, 1.9, 20.03], [-6.84, -0.1, 20.42], [-2.76, 4.27, 20.49], [-8.11, -4.89, 21.65], [-9.45, -0.63, 21.69], [-7.18, -2.48, 22.14], [-1.91, 3.07, 22.76], [-8.07, -1.05, 22.72], [-1.47, 0.2, 23.13], [-3.83, 1.64, 24.21], [-2.54, 2.81, 24.41], [-8.63, -1.47, 24.29], [-3.21, 4.3, 25.03], [-1.13, 2.32, 25.47], [-5.67, -1.32, 25.05], [-8.03, 1.5, 7.28], [-1.05, -0.4, 6.97], [-4.77, -2.68, 7.35], [-4.72, 2.8, 7.89], [-5.39, -1.22, 8.12], [-3.99, -0.14, 8.44], [-6.66, 1.33, 9.26], [-5.38, 2.55, 9.49], [-3.5, 4.92, 9.66], [-3.46, -2.56, 10.23], [-6.76, -4.55, 10.53], [-2.7, -0.19, 10.69], [-5.39, -2.86, 11.91], [-6.66, 1.54, 12.04], [-4.63, -0.45, 12.38], [-1.93, -1.38, 12.8], [-5.39, 0.96, 13.14], [-6.82, -4.36, 13.43], [-3.97, -2.95, 14.08], [-2.7, -1.74, 14.37], [-6.15, 0.6, 14.7], [-3.46, -0.33, 15.12], [-4.12, 4.21, 15.46], [-8.09, 2.08, 15.59], [-5.39, -0.63, 16.82], [-3.97, -2.76, 16.95], [-7.33, -4.76, 17.29], [-7.33, 0.85, 17.71], [-5.39, 3.19, 18.05], [-4.12, 4.4, 18.34], [-3.97, -0.73, 18.99], [-8.09, 0.48, 19.28], [-6.15, 2.82, 19.61], [-6.15, -4.63, 20.03], [-1.45, -0.11, 20.38], [-5.37, -2.22, 20.42], [-5.22, 1.62, 21.89], [-4.14, -0.68, 22.14], [-4.63, 4.03, 22.28], [-6.88, 2.88, 23.56], [-2.68, -1.1, 23.09], [-6.79, 0.18, 23.17], [-9.18, 1.21, 23.55], [-7.81, 1.77, 24.53], [-3.2, -1.36, 24.74], [-6.06, -3.75, 25.66], [-7.08, 0.61, 25.73], [-8.06, -6.4, 25.07], [-3.28, 2.35, 43.36], [-5.88, 2.63, 43.43], [-3.09, 0.64, 42.99], [-4.51, 3.63, 42.97], [-2.71, -1.33, 42.42], [-2.98, 4.62, 42.47], [-2.53, 2.79, 41.64], [-1.21, -0.5, 41.67], [-4.31, -3.38, 41.22], [-4.41, 2.9, 41.22], [-1.53, -1.1, 39.92], [-2.33, 3.51, 39.93], [-4.17, 3.62, 39.55], [-7.31, 2.53, 39.54], [-3.74, 1.78, 38.82], [-5.79, 3.37, 38.82], [-0.88, -0.64, 38.08], [-2.23, 2.62, 38.08], [-3.52, 4.07, 37.74], [-2.72, -0.52, 37.73], [-2.57, 2.01, 36.37], [-5.16, 2.26, 36.38], [-7.0, 2.37, 36.03], [-3.86, 3.46, 36.02], [-2.09, -1.63, 35.29], [-2.34, 4.31, 35.29], [-3.71, -1.88, 34.55], [-3.26, 5.74, 34.56], [-6.35, 2.83, 34.21], [-3.76, 2.59, 34.2], [-3.61, 5.13, 32.85], [-3.51, -1.15, 32.85], [-3.55, 3.31, 32.5], [-6.69, 2.23, 32.5], [-3.12, 1.48, 31.8], [-5.18, 3.07, 31.8], [-2.95, 5.58, 31.05], [-3.4, -2.03, 31.05], [-2.89, 3.77, 30.68], [-2.1, -0.82, 30.68], [-3.73, -2.66, 29.38], [-4.52, 1.95, 29.4], [-6.4, 2.06, 28.97], [-3.16, 3.1, 28.94], [-4.12, 4.55, 28.22], [-1.69, 3.98, 28.17], [-3.1, -2.28, 27.63], [-2.61, 5.48, 27.77], [-5.66, 2.53, 27.26], [-3.09, 2.19, 27.2], [-5.08, -2.0, 43.36], [-7.67, -1.72, 43.43], [-4.88, -3.72, 42.99], [-6.31, -0.72, 42.97], [-7.21, 0.84, 42.42], [-4.78, 0.26, 42.47], [-4.33, -1.56, 41.64], [-5.7, 1.68, 41.67], [-8.8, -1.2, 41.22], [-6.2, -1.45, 41.22], [-6.02, 1.08, 39.92], [-4.13, -0.84, 39.93], [-5.96, -0.74, 39.55], [-9.11, -1.83, 39.54], [-5.54, -2.57, 38.82], [-7.59, -0.98, 38.82], [-5.37, 1.54, 38.08], [-4.02, -1.73, 38.08], [-5.31, -0.28, 37.74], [-7.21, 1.65, 37.73], [-4.36, -2.34, 36.37], [-6.96, -2.09, 36.38], [-8.8, -1.98, 36.03], [-5.65, -0.89, 36.02], [-6.58, 0.54, 35.29], [-4.14, -0.05, 35.29], [-8.21, 0.3, 34.55], [-5.06, 1.38, 34.56], [-8.15, -1.52, 34.21], [-5.55, -1.76, 34.2], [-5.4, 0.78, 32.85], [-8.0, 1.02, 32.85], [-5.34, -1.04, 32.5], [-8.49, -2.13, 32.5], [-4.93, -2.87, 31.79], [-6.98, -1.28, 31.79], [-4.75, 1.23, 31.05], [-7.9, 0.13, 31.01], [-4.7, -0.59, 30.68], [-6.59, 1.35, 30.68], [-8.21, -0.47, 29.33], [-6.31, -2.43, 29.35], [-8.13, -2.29, 28.9], [-5.03, -1.2, 28.93], [-5.93, 0.24, 28.17], [-3.5, -0.34, 28.21], [-7.61, -0.05, 27.44], [-4.44, 1.22, 27.67], [-7.38, -1.81, 27.17], [-4.83, -2.08, 27.2], [-9.57, 0.17, 43.36], [-1.38, 0.46, 43.43], [-9.38, -1.54, 42.99], [-8.1, -5.07, 42.97], [-9.0, -3.51, 42.42], [-6.58, -4.09, 42.47], [-8.82, 0.62, 41.64], [-7.5, -2.67, 41.67], [-2.51, 0.98, 41.22], [-8.0, -5.8, 41.22], [-7.82, -3.28, 39.92], [-8.62, 1.33, 39.93], [-7.76, -5.09, 39.55], [-2.82, 0.35, 39.54], [-10.03, -0.4, 38.82], [-1.3, 1.19, 38.82], [-7.17, -2.82, 38.08], [-8.52, 0.45, 38.08], [-7.11, -4.63, 37.74], [-9.01, -2.7, 37.73], [-8.86, -0.16, 36.37], [-0.67, 0.08, 36.38], [-2.51, 0.2, 36.03], [-7.45, -5.24, 36.02], [-8.38, -3.81, 35.29], [-5.93, -4.4, 35.29], [-1.92, 2.47, 34.55], [-6.86, -2.97, 34.56], [-1.86, 0.66, 34.21], [-10.05, 0.41, 34.2], [-7.2, -3.58, 32.85], [-1.71, 3.2, 32.85], [-7.14, -5.39, 32.5], [-2.2, 0.05, 32.5], [-9.41, -0.69, 31.79], [-0.68, 0.9, 31.8], [-6.55, -3.12, 31.02], [-1.59, 2.33, 31.04], [-6.49, -4.93, 30.67], [-8.38, -3.0, 30.66], [-1.91, 1.71, 29.37], [-2.71, 6.32, 29.41], [-1.9, -0.06, 28.97], [-9.51, 1.01, 28.93], [-7.75, -4.13, 28.1], [-8.01, 1.81, 28.19], [-1.31, 2.08, 27.34], [-6.21, -3.22, 27.47], [-1.14, 0.26, 27.24], [-9.41, -0.01, 27.15]], "relaxed_positions_A": [[-2.64, 1.5, 7.28], [-6.44, -0.4, 6.97], [-2.08, 3.85, 7.35], [-7.42, -3.73, 7.89], [-2.69, 5.31, 8.12], [-9.39, -0.14, 8.44], [-1.27, 1.33, 9.26], [-8.08, -3.98, 9.49], [-6.2, -1.6, 9.66], [-8.85, -2.56, 10.23], [-4.06, 1.98, 10.53], [-8.09, -0.19, 10.69], [-2.7, 3.67, 11.91], [-1.27, 1.54, 12.04], [-10.02, -0.45, 12.38], [-7.33, -1.38, 12.8], [-8.09, -5.57, 13.14], [-4.12, 2.17, 13.43], [-9.36, -2.95, 14.08], [-8.09, -1.74, 14.37], [-0.76, 0.6, 14.7], [-8.85, -0.33, 15.12], [-6.82, -2.32, 15.46], [-2.7, 2.08, 15.59], [-2.7, 5.9, 16.82], [-9.36, -2.76, 16.95], [-4.63, 1.77, 17.29], [-1.93, 0.85, 17.71], [-8.09, -3.34, 18.05], [-6.82, -2.13, 18.34], [-9.36, -0.73, 18.99], [-2.7, 0.48, 19.28], [-8.85, -3.71, 19.61], [-3.46, 1.9, 20.03], [-6.83, -0.1, 20.39], [-2.75, 4.27, 20.52], [-8.11, -4.89, 21.68], [-9.44, -0.62, 21.68], [-7.2, -2.49, 22.13], [-1.92, 3.05, 22.75], [-8.08, -1.06, 22.73], [-1.46, 0.18, 23.13], [-3.83, 1.61, 24.2], [-2.55, 2.8, 24.41], [-8.65, -1.5, 24.3], [-3.25, 4.3, 24.98], [-1.13, 2.32, 25.46], [-5.69, -1.29, 25.1], [-8.03, 1.5, 7.28], [-1.05, -0.4, 6.97], [-4.77, -2.68, 7.35], [-4.72, 2.8, 7.89], [-5.39, -1.22, 8.12], [-3.99, -0.14, 8.44], [-6.66, 1.33, 9.26], [-5.38, 2.55, 9.49], [-3.5, 4.92, 9.66], [-3.46, -2.56, 10.23], [-6.76, -4.55, 10.53], [-2.7, -0.19, 10.69], [-5.39, -2.86, 11.91], [-6.66, 1.54, 12.04], [-4.63, -0.45, 12.38], [-1.93, -1.38, 12.8], [-5.39, 0.96, 13.14], [-6.82, -4.36, 13.43], [-3.97, -2.95, 14.08], [-2.7, -1.74, 14.37], [-6.15, 0.6, 14.7], [-3.46, -0.33, 15.12], [-4.12, 4.21, 15.46], [-8.09, 2.08, 15.59], [-5.39, -0.63, 16.82], [-3.97, -2.76, 16.95], [-7.33, -4.76, 17.29], [-7.33, 0.85, 17.71], [-5.39, 3.19, 18.05], [-4.12, 4.4, 18.34], [-3.97, -0.73, 18.99], [-8.09, 0.48, 19.28], [-6.15, 2.82, 19.61], [-6.15, -4.63, 20.03], [-1.45, -0.11, 20.37], [-5.36, -2.21, 20.46], [-5.21, 1.62, 21.93], [-4.11, -0.66, 22.09], [-4.64, 4.02, 22.24], [-6.92, 2.86, 23.5], [-2.68, -1.11, 23.07], [-6.79, 0.16, 23.16], [-9.19, 1.17, 23.57], [-7.83, 1.78, 24.53], [-3.23, -1.37, 24.7], [-6.07, -3.73, 25.64], [-7.1, 0.63, 25.72], [-8.09, -6.41, 25.09], [-3.28, 2.36, 43.36], [-5.87, 2.64, 43.43], [-3.08, 0.64, 42.99], [-4.5, 3.64, 42.98], [-2.71, -1.33, 42.42], [-2.98, 4.62, 42.47], [-2.53, 2.8, 41.64], [-1.2, -0.49, 41.67], [-4.3, -3.37, 41.23], [-4.4, 2.91, 41.22], [-1.52, -1.09, 39.92], [-2.32, 3.52, 39.93], [-4.16, 3.62, 39.56], [-7.31, 2.53, 39.55], [-3.74, 1.79, 38.82], [-5.79, 3.38, 38.82], [-0.87, -0.63, 38.08], [-2.22, 2.63, 38.09], [-3.51, 4.08, 37.74], [-2.71, -0.52, 37.73], [-2.56, 2.02, 36.37], [-5.16, 2.27, 36.38], [-6.99, 2.38, 36.03], [-3.85, 3.47, 36.03], [-2.08, -1.63, 35.3], [-2.33, 4.31, 35.3], [-3.71, -1.87, 34.56], [-3.26, 5.74, 34.56], [-6.35, 2.84, 34.22], [-3.75, 2.6, 34.21], [-3.6, 5.14, 32.85], [-3.5, -1.15, 32.86], [-3.54, 3.32, 32.51], [-6.69, 2.23, 32.5], [-3.11, 1.49, 31.78], [-5.17, 3.07, 31.78], [-2.95, 5.58, 31.06], [-3.39, -2.02, 31.06], [-2.88, 3.78, 30.68], [-2.09, -0.82, 30.68], [-3.72, -2.65, 29.38], [-4.51, 1.95, 29.39], [-6.39, 2.07, 28.97], [-3.16, 3.11, 28.95], [-4.11, 4.56, 28.22], [-1.67, 3.98, 28.17], [-3.09, -2.28, 27.64], [-2.6, 5.49, 27.79], [-5.65, 2.53, 27.26], [-3.08, 2.2, 27.18], [-5.07, -2.0, 43.36], [-7.67, -1.71, 43.43], [-4.88, -3.71, 42.99], [-6.3, -0.71, 42.98], [-7.2, 0.85, 42.42], [-4.77, 0.27, 42.47], [-4.33, -1.55, 41.64], [-5.7, 1.69, 41.67], [-8.8, -1.19, 41.23], [-6.2, -1.44, 41.22], [-6.02, 1.08, 39.92], [-4.12, -0.84, 39.93], [-5.96, -0.73, 39.56], [-9.1, -1.82, 39.55], [-5.53, -2.57, 38.82], [-7.59, -0.98, 38.82], [-5.37, 1.54, 38.08], [-4.02, -1.72, 38.09], [-5.31, -0.27, 37.74], [-7.21, 1.66, 37.73], [-4.36, -2.33, 36.37], [-6.95, -2.09, 36.38], [-8.79, -1.97, 36.03], [-5.65, -0.88, 36.03], [-6.57, 0.55, 35.3], [-4.13, -0.04, 35.3], [-8.2, 0.3, 34.56], [-5.06, 1.39, 34.56], [-8.14, -1.51, 34.22], [-5.55, -1.76, 34.21], [-5.4, 0.78, 32.85], [-7.99, 1.03, 32.86], [-5.34, -1.03, 32.51], [-8.48, -2.12, 32.5], [-4.92, -2.87, 31.78], [-6.96, -1.28, 31.77], [-4.74, 1.23, 31.05], [-7.89, 0.14, 31.02], [-4.69, -0.58, 30.68], [-6.58, 1.35, 30.67], [-8.21, -0.46, 29.32], [-6.3, -2.43, 29.34], [-8.12, -2.28, 28.91], [-5.02, -1.19, 28.94], [-5.92, 0.24, 28.16], [-3.49, -0.34, 28.2], [-7.61, -0.03, 27.46], [-4.43, 1.22, 27.67], [-7.37, -1.8, 27.16], [-4.81, -2.09, 27.19], [-9.57, 0.18, 43.36], [-1.38, 0.46, 43.43], [-9.37, -1.53, 42.99], [-8.1, -5.06, 42.98], [-9.0, -3.5, 42.42], [-6.57, -4.08, 42.47], [-8.82, 0.62, 41.64], [-7.49, -2.67, 41.67], [-2.51, 0.98, 41.23], [-8.0, -5.8, 41.22], [-7.82, -3.27, 39.92], [-8.61, 1.34, 39.93], [-7.76, -5.08, 39.56], [-2.81, 0.36, 39.55], [-10.03, -0.39, 38.82], [-1.29, 1.2, 38.82], [-7.16, -2.81, 38.08], [-8.51, 0.45, 38.09], [-7.1, -4.63, 37.74], [-9.0, -2.69, 37.73], [-8.85, -0.16, 36.37], [-0.66, 0.09, 36.38], [-2.5, 0.2, 36.03], [-7.44, -5.23, 36.03], [-8.37, -3.8, 35.3], [-5.93, -4.39, 35.3], [-1.91, 2.48, 34.56], [-6.85, -2.96, 34.56], [-1.85, 0.66, 34.22], [-10.04, 0.42, 34.21], [-7.19, -3.57, 32.85], [-1.7, 3.2, 32.86], [-7.13, -5.39, 32.51], [-2.19, 0.06, 32.5], [-9.4, -0.69, 31.78], [-0.67, 0.9, 31.79], [-6.54, -3.11, 31.03], [-1.58, 2.33, 31.05], [-6.48, -4.93, 30.67], [-8.37, -3.0, 30.65], [-1.9, 1.72, 29.36], [-2.71, 6.33, 29.41], [-1.89, -0.05, 28.98], [-9.5, 1.02, 28.94], [-7.74, -4.12, 28.09], [-8.0, 1.81, 28.18], [-1.31, 2.09, 27.36], [-6.21, -3.21, 27.49], [-1.14, 0.27, 27.24], [-9.41, -0.0, 27.14]], "largest_force_eV_per_A": 0.046}, "notes_on_the_results": {"warnings": ["The interface has rearranged, moving an atom of O in SrMoO₄ by 1.6 Å. The work includes that, and another search could end elsewhere."]}, "run_times": ["structure search with the learned potential PET-MAD and D3 (246 atoms): 622 s on 16 vCPUs (AMD EPYC).", "r²SCAN+rVV10 potentials and edges of a bulk crystal in our DFT code, 2 runs (10 to 12 atoms): 8 to 10 s each on 16 vCPUs (AMD EPYC, Intel Xeon).", "HSE06 band edges of a bulk crystal in our DFT code, 2 runs (10 to 12 atoms): 11 to 20 s each on 16 vCPUs (AMD EPYC, Intel Xeon).", "r²SCAN+rVV10 relaxation of a slab in our DFT code, 3 runs (96 to 246 atoms): 93 to 889 s each on 16 vCPUs (AMD EPYC, Intel Xeon).", "r²SCAN+rVV10 single point of a slab in our DFT code, 3 runs (96 to 246 atoms): 45 to 224 s each on 16 vCPUs (AMD EPYC)."]}